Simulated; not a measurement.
{"property": "migration barrier, by several methods", "host": "Si", "host_structure": "diamond-cubic", "defect": "interstitial Mg", "charge": 2, "unpaired_electrons": 0, "definition": "The highest point of the lowest path that was found on which the guest can travel without end in at least one direction, counted from the defect's lowest form (a form is a relaxed local minimum), at a fixed charge and spin. As for diffusion in equilibrium, the path needn't pass through that form, though a guest that starts there has to get out of it first. The guest may take a host atom's site while that atom stays beside it (within 3.3 Å for the lowest form, unless the path has a lower one, and about 4.7 Å on the way, or 0.3 Å more in the larger cell). It leaves out the energy to form the defect, and any trapping at others. That path is r²SCAN's, for travel in all three dimensions. Only this charge was tried. It needn't be the stable one at a given Fermi level.", "in_every_method": "The structures are r²SCAN's, in fixed supercells on the host's r²SCAN lattice, and the other methods' values are at those. A method shares the doubts of those that it builds on. There is no zero-point, thermal or spin–orbit term, and the two functionals have no added dispersion term. The values are for supercells with no spin polarisation, and a state with opposite moments on two parts of the defect can be lower. A charged cell has a uniform background, and no correction, which would nearly cancel in a barrier.", "check_against_measurements": "The measured barriers were of guests and vacancies, mostly in silicon, all under 2.1 eV, and none of a halogen. RPA+ and CCSD(T) came no nearer than r²SCAN. The search can miss a lower form or path, which no later method would mend, and a measured barrier can include trapping or be along a harder direction.", "methods": [{"method": "r²SCAN", "program": "dft", "how": "Plane-wave PAW DFT, on the host's r²SCAN lattice, with the supercell fixed and all atoms free. Forms were relaxed from many starts and joined by climbing-image elastic bands, in r²SCAN at 420 eV, in 64 sites with 2×2×2 k-points. The search then went on from its low forms and hops in 216 sites with one mean-value k-point. In all it took 30 relaxations and 9 bands in r²SCAN. r²SCAN's barrier is from single points on the deciding structures, at 520 eV with 2×2×2 k-points. Those runs were made earlier, and aren't among the times below.", "known_error": "It missed 20 measured barriers in covalent semiconductors by 0.11 eV on average (at worst 0.75 too low).", "barrier_eV": 1.08}, {"method": "HSE06", "program": "dft", "how": "r²SCAN's value, plus the change from r²SCAN to HSE06 in self-consistent single points, in 64 sites at 520 eV with 2×2×2 k-points.", "known_error": "It missed 20 measured barriers in covalent semiconductors by 0.14 eV on average (at worst 0.76 too low).", "barrier_eV": 1.07}, {"method": "RPA+ on r²SCAN's orbitals", "program": "dft", "how": "r²SCAN's value, plus the change from r²SCAN to exact exchange with random-phase correlation and a local short-range correction, evaluated once on r²SCAN's orbitals. That is for the whole cell of 64 sites at 500 eV, without the cores' correlation, at the one k-point (½, ½, 0).", "known_error": "It missed 19 measured barriers in covalent semiconductors by 0.11 eV on average (at worst 0.78 too low). Another k-point moved its change by up to 0.24 eV in a test with a small gap, and by 0.03 or less in four others.", "barrier_eV": 1.05, "each_run_with_its_scf": ["13.6 minutes on 32 vCPUs, with 13 GiB", "12.6 minutes on 32 vCPUs, with 13 GiB"]}, {"method": "RPA+ on HSE06's orbitals", "program": "dft", "how": "HSE06's value, plus the change from HSE06 to exact exchange with random-phase correlation and a local short-range correction, evaluated once on HSE06's orbitals. That is for the whole cell of 64 sites at 500 eV, without the cores' correlation, at the one k-point (½, ½, 0).", "known_error": "It missed 20 measured barriers in covalent semiconductors by 0.11 eV on average (at worst 0.77 too low). Other k-points moved its change by up to 0.05 eV in five hops in Si and Ge.", "barrier_eV": 1.06, "each_run_with_its_scf": ["15.6 minutes on 32 vCPUs, with 17 GiB", "8.3 minutes on 32 vCPUs, with 17 GiB"]}, {"method": "CCSD(T) embedded in RPA+", "program": "dft", "how": "The value in RPA+ on HSE06's orbitals, plus the change when coupled cluster with singles, doubles and perturbative triples replaces it for 64 electrons on and around 1 Mg and 10 Si, in the same cell and at the same k-point. It keeps about 8 to 11 virtual natural orbitals for each occupied one, with an MP2 correction for more. The rest of the crystal stays in RPA+.", "known_error": "It missed 20 measured barriers in covalent semiconductors by 0.11 eV on average (at worst 0.73 too low). A larger region or more virtual orbitals moved it by up to 0.03 eV in five simple closed-shell hops.", "barrier_eV": 1.1, "each_run_with_its_scf_and_rpa": ["36.1 minutes on 32 vCPUs, with 43 GiB", "33.0 minutes on 32 vCPUs, with 42 GiB"]}], "warnings_in_those_runs": {"correlation_precision": "With these settings, the correlated method runs partly below double precision."}, "structures": {"about": "r²SCAN's places in the smaller cell, in Å, of the atoms near the change, at the minimum and then at the saddle, where like atoms are paired by nearness. The saddle needn't lie beside the minimum, so the arrows needn't show a single hop, and an atom's periodic image may be nearer to the guest than the place that is shown. A star marks CCSD(T)'s region.", "unit_cell_ang": [[5.444, 0.0, 0.0], [0.0, 5.444, 0.0], [0.0, 0.0, 5.444]], "supercell_ang": [[0.0, -10.888, 0.0], [-10.888, 0.0, 0.0], [0.0, 0.0, -10.888]], "atoms": ["Mg* 0.00 0.00 0.00 → -0.68 0.68 0.68", "Si* -1.44 -1.44 1.44 → -1.44 -1.53 1.43", "Si* 0.00 2.77 0.00 → 0.07 2.89 -0.08", "Si* -1.44 1.44 -1.44 → -1.44 1.43 -1.53", "Si* -2.77 0.00 0.00 → -2.89 -0.08 -0.08", "Si* 1.44 1.44 1.44 → 1.53 1.43 1.43", "Si* 0.00 0.00 2.77 → 0.07 -0.08 2.89", "Si* 1.44 -1.44 -1.44 → 1.33 -1.33 -1.33", "Si* 0.00 0.00 -2.77 → -0.01 0.00 -2.75", "Si* 0.00 -2.77 0.00 → -0.01 -2.75 0.00", "Si* 2.77 0.00 0.00 → 2.74 0.00 0.00"]}, "run_times": ["r²SCAN single point, in the DFT code, 2 runs (65 atoms): 14 to 17 s each on 16 vCPUs (AMD EPYC).", "HSE06 single point, in the DFT code, 2 runs (65 atoms): 72 to 88 s each on 16 vCPUs (AMD EPYC).", "RPA+ single point, in the DFT code, 4 runs (65 atoms): 501 to 936 s each on 32 vCPUs (Intel Xeon).", "CCSD(T) within RPA+ single point on HSE06's orbitals, in the DFT code, 2 runs (65 atoms): 1,984 to 2,169 s each on 32 vCPUs (AMD EPYC)."]}